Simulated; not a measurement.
{"formula": "FrBa2Zn2F9", "space_group": "R3m", "property": "Bader charges", "method": {"name": "r²SCAN, with Bader's analysis of the density", "program": "our DFT code", "known_error": "In our tests on over 100 crystals, our DFT code's and VASP's mean charges of an element differed by 0.01 e in the median, and by about 0.3 e at most, in perchlorates, where our DFT code's match a calculation with all the electrons."}, "notes": ["A Bader charge is not an oxidation state: in a salt it's usually smaller, and in an alloy it also counts how the atoms share the space.", "Our own script averages the atoms' charges, and gives any maximum of the density on a bond between two like atoms of a non-metal or metalloid to those atoms.", "The values leave out spin–orbit coupling.", "The remaining notes are on the crystal's structure and ground state.", "Nearly all the compounds of Fr from which the hull is built are copies of like elements' compounds, so a missing competing phase is likelier than usual.", "The gap of a halide in r²SCAN is typically 25 to 35% too narrow, by our tests.", "With spin–orbit coupling a gap in r²SCAN is usually too narrow, so it needn't be nearer the real one than the gap without."], "structure": {"cell": {"a": 5.94, "c": 21.237}, "sites": [["Fr", "3a", 0, 0, 0], ["Ba", "3a", 0, 0, 0.2158], ["Ba", "3a", 0, 0, 0.4242], ["Zn", "3a", 0, 0, 0.6098], ["Zn", "3a", 0, 0, 0.8251], ["F", "9b", 0.1578, 0.8422, 0.5444], ["F", "9b", 0.1621, 0.8379, 0.3186], ["F", "9b", 0.168, 0.832, 0.7814]], "relaxed_in": "r²SCAN", "starting_structure": "a guess, made by putting other elements into another crystal's structure, with its cell estimated from like compounds, by learned potentials and a fit to DFT's volumes"}, "values": {"mean_charges_e": {"Fr": 0.94, "Ba": 1.74, "Zn": 1.49, "F": -0.82}, "mean_basin_volumes_Å3": {"Fr": 30.0, "Ba": 23.4, "Zn": 8.7, "F": 13.6}}, "ground_state": {"method": "r²SCAN", "program": "our DFT code", "energy_above_hull_meV_per_atom": 30, "magnetic_order": "none"}, "run_times": {"this_property": ["Our DFT code, r²SCAN single point with Bader charges (14 atoms, 196 k-points): 60 s on 4 vCPUs (Intel Xeon)."]}}